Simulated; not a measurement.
{"formula": "RbAg2F7", "space_group": "C2/c", "property": "effective masses", "method": {"name": "r²SCAN without spin–orbit coupling or phonons, as the bare bands' conductivity masses, averaged over each edge's carriers at 300 K", "program": "The DFT code and BoltzTraP2 26.3.1"}, "notes": ["A carrier's mass is the harmonic mean over directions.", "The distance to the next band is the least at one k-point, among the states within 0.1 eV of the edge.", "Values are capped at 50 mₑ. A heavier mass is only rough, and the interpolation's noise can make it far too light.", "Coordinates of k are in the reciprocal axes of the conventional cell.", "The remaining notes are on the crystal's structure and ground state.", "In our tests on oxides and fluorides of Cu or Ag that is beyond divalent, the gap in r²SCAN was typically 45 to 65% narrower than HSE06's, which may itself be too wide."], "caution": "Some of these results are doubtful; see the notes after them.", "values": {"electron_mass_mₑ": 3.9, "electron_masses_by_direction_mₑ": {"at 15° from a": 1.4, "at 15° from the normal to the ab plane": 19, "along b": "over 50"}, "electron_density_of_states_mass_mₑ": 11, "effective_density_of_conduction_states_at_300_K_per_cm3": 9e+20, "conduction_bottom_at": "near k = (0.49, 0, 0.03)", "distance_to_the_next_conduction_band_eV": 0.01, "hole_mass_mₑ": 6.9, "hole_masses_by_direction_mₑ": {"at 7° from the normal to the ab plane": 6.0, "along b": 6.9, "at 7° from a": 8.3}, "hole_density_of_states_mass_mₑ": 7.6, "effective_density_of_valence_states_at_300_K_per_cm3": 5.3e+20, "valence_top_at": "Γ", "distance_to_the_next_valence_band_eV": 0.0}, "structure": {"cell": {"a": 10.968, "b": 10.401, "c": 6.689, "beta": 120.04}, "sites": [["Rb", "4e", 0, 0.1893, 0.25], ["Ag", "8f", 0.1873, 0.3983, 0.8609], ["F", "4e", 0, 0.6856, 0.25], ["F", "8f", 0.1314, 0.0306, 0.0374], ["F", "8f", 0.1304, 0.4505, 0.4559], ["F", "8f", 0.245, 0.2433, 0.7737]], "relaxed_in": "r²SCAN", "starting_structure": "a guess, made by putting other elements into another crystal's structure, and relaxing or resizing it with learned potentials"}, "ground_state": {"method": "r²SCAN", "program": "dft", "energy_above_hull_meV_per_atom": 0, "magnetic_order": "none"}, "notes_on_the_results": {"notes": ["Electrons, whose edge lies at a point near k = (0.49, 0, 0.03): 1.42 mₑ at 15° from a, 19.1 at 15° from the normal to the ab plane and over 110 along b, with a harmonic mean of 3.91. Their density-of-states mass, with all bands and valleys, is 10.9 mₑ. At the edge's own wavevector, the next band lies 0.27 eV higher. Among the states within 0.1 eV of the edge, that vertical distance falls to about 0.01 eV.", "HSE06 puts the conduction bottom at zone-boundary point k = (0.5, 0.5, 0), so the electrons' masses may differ from these.", "The gap of these bands, 1.41 eV, is well under HSE06's with spin–orbit coupling, 2.96, so their edges may be other states than the real ones, or have other shapes."], "on_the_method": {"known_error": "We have no test on bands as narrow as its electrons' and holes', whose masses depend strongly on the functional, and whose real carriers often hop as small polarons."}}, "run_times": {"this_property": ["r²SCAN single point with band energies, 6 runs (20 atoms, 36 k-points): from 12 s (bands at 48 k-points) to 32 s (bands at 320 k-points) on 16 vCPUs (Intel Xeon), summing to 2.2 min.", "r²SCAN single point with band energies (20 atoms, 36 k-points, bands at 1 k-point): 20 s on 4 vCPUs (Intel Xeon).", "BoltzTraP2, band interpolation and Boltzmann transport (20 atoms, 7 bands, 603 irreducible k-points): 21 s on 4 vCPUs (AMD EPYC).", "Together these used 38 vCPU-minutes."]}}